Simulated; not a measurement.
{"formula": "Ba2ZnSn2", "space_group": "C2/m", "property": "Bader charges", "method": {"name": "r²SCAN, with Bader's analysis of the density", "program": "our DFT code", "known_error": "In our tests on over 100 crystals, our DFT code's and VASP's mean charges of an element differed by 0.01 e in the median, and by about 0.3 e at most, in perchlorates, where our DFT code's match a calculation with all the electrons."}, "notes": ["Sites are numbered by element in the order of the structure's list, and are given only where an element's atoms differ by 0.05 e or more.", "A Bader charge is not an oxidation state: in a salt it's usually smaller, and in an alloy it also counts how the atoms share the space.", "Our own script averages the atoms' charges, and gives any maximum of the density on a bond between two like atoms of a non-metal or metalloid to those atoms.", "Electrons between the atoms, as in an electride, count as an atom's unless the density has a maximum there.", "The values leave out spin–orbit coupling."], "structure": {"cell": {"a": 12.018, "b": 5.205, "c": 12.252, "beta": 119.75}, "sites": [["Ba", "4i", 0.0129, 0, 0.3334], ["Ba", "4i", 0.1863, 0, 0.1072], ["Zn", "4i", 0.2821, 0, 0.6448], ["Sn", "4i", 0.3553, 0, 0.4474], ["Sn", "4i", 0.4917, 0, 0.1194]], "relaxed_in": "r²SCAN", "starting_structure": "a guess, made by putting other elements into a known structure and scaling its cell"}, "values": {"mean_charges_e": {"Ba": 1.19, "Zn": -0.22, "Sn": -1.07}, "charges_of_unlike_sites_e": {"Sn1": -0.83, "Sn2": -1.31}, "mean_basin_volumes_Å3": {"Ba": 30.6, "Zn": 23.6, "Sn": 40.8}}, "ground_state": {"method": "r²SCAN", "program": "our DFT code", "energy_above_hull_meV_per_atom": 51, "magnetic_order": "none"}, "run_times": {"this_property": ["Our DFT code, r²SCAN single point with Bader charges (10 atoms, 288 k-points): 10 s on 16 vCPUs (AMD EPYC)."]}}